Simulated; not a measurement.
{"series": "Wet etching by H₃O⁺ (hydrolysis), with 3 further water molecules: Si–H, with F or GeH₃ on the centre", "what_changes": "the number of GeH₃ groups on the centre", "about": "These values are gathered from the members' own records, and the series may have further members that aren't given here. A pair of members is compared in the methods that have both. The methods disagree on it if two put it in opposite orders, each by more than any stated margin, and it's otherwise too close to tell if one is within that margin. Signs are counted likewise. A percentage is null where the mean size is within the margin. Agreement between methods doesn't show that they're right.", "quantities": [{"quantity": "the free-energy barrier at 25 °C, in kJ/mol, as the largest rise from the separate reactants, their complex or an intermediate", "methods_and_checks": ["Each cluster is a free molecule, whose name gives the bond that breaks after a dash, or as atoms 1 and 2 of its SMILES, and one step's rate isn't a film's etch rate. The functionals' values are def2-TZVPD single points by PySCF 2.15.1, in SMD water unless another continuum is named, on B3LYP-D4's structures, which a learned potential proposed, and with B3LYP-D4's vibrations. Any CCSD(T) is Psi4 1.11's DLPNO, with MP2's correction to the basis limit and ωB97M-V's solvation. The separate reactants are the cluster alone, and the etchant with its waters, each at 1 mol/L but for water, which is pure. Every method's barrier is along the path whose top is the lowest found by ωB97M-V, though it may start from a minimum beside that path, and every method's highest free energy is on that same path, which needn't be the lowest by the other methods. These calculations missed their check against measurements. ωB97M-V's barriers are 13 kJ/mol (17%) off on average for molecules in water, and order 49 of 53 clearly different pairs rightly, but its differences are about as far off as the measured ones are large. Against films' etch rates it's 27 kJ/mol (30%) off for Si, Ge and their compounds, and 44 (54%) too low for metals' oxides. It orders only 24 of 35 clear pairs of films rightly, and wrongly makes nitride faster than silica in dilute HF, and Ge slower than Si in H₂O₂.", "H₃O⁺ has to stay beside the bond, and one of its own few waters attacks, so its barrier is probably higher than in a bath. ", "Water's own path also runs in such a bath, so a barrier above water's doesn't mean that this etchant slows the step."], "members": [{"member": "SiF₃–H", "note": "Associative.", "PBE0-D3(BJ)": 106.1, "r²SCAN-D4": 88.3, "LC-ωPBE-D3(BJ)": 105.9, "CCSD(T)": 117.0, "ωB97M-V in C-PCM": 117.1}, {"member": "Si(GeH₃)₃–H", "note": "Direct.", "PBE0-D3(BJ)": 134.5, "r²SCAN-D4": 130.5, "LC-ωPBE-D3(BJ)": 140.1, "ωB97M-V in C-PCM": 158.6}]}, {"quantity": "the path's highest free energy above the separate reactants at 25 °C, in kJ/mol", "methods_and_checks": ["Each cluster is a free molecule, whose name gives the bond that breaks after a dash, or as atoms 1 and 2 of its SMILES, and one step's rate isn't a film's etch rate. The functionals' values are def2-TZVPD single points by PySCF 2.15.1, in SMD water unless another continuum is named, on B3LYP-D4's structures, which a learned potential proposed, and with B3LYP-D4's vibrations. Any CCSD(T) is Psi4 1.11's DLPNO, with MP2's correction to the basis limit and ωB97M-V's solvation. The separate reactants are the cluster alone, and the etchant with its waters, each at 1 mol/L but for water, which is pure. Every method's barrier is along the path whose top is the lowest found by ωB97M-V, though it may start from a minimum beside that path, and every method's highest free energy is on that same path, which needn't be the lowest by the other methods. These calculations missed their check against measurements. ωB97M-V's barriers are 13 kJ/mol (17%) off on average for molecules in water, and order 49 of 53 clearly different pairs rightly, but its differences are about as far off as the measured ones are large. Against films' etch rates it's 27 kJ/mol (30%) off for Si, Ge and their compounds, and 44 (54%) too low for metals' oxides. It orders only 24 of 35 clear pairs of films rightly, and wrongly makes nitride faster than silica in dilute HF, and Ge slower than Si in H₂O₂.", "H₃O⁺ has to stay beside the bond, and one of its own few waters attacks, so its barrier is probably higher than in a bath. ", "Water's own path also runs in such a bath, so a barrier above water's doesn't mean that this etchant slows the step."], "members": [{"member": "SiF₃–H", "PBE0-D3(BJ)": 106.1, "r²SCAN-D4": 88.3, "LC-ωPBE-D3(BJ)": 105.9, "CCSD(T)": 117.0, "ωB97M-V in C-PCM": 117.1}, {"member": "Si(GeH₃)₃–H", "PBE0-D3(BJ)": 134.5, "r²SCAN-D4": 130.5, "LC-ωPBE-D3(BJ)": 140.1, "ωB97M-V in C-PCM": 158.6}]}]}